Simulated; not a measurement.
{"formula": "Ba2EuB6O12", "space_group": "R-3", "property": "effective masses", "method": {"name": "r²SCAN without spin–orbit coupling or phonons, as the bare bands' conductivity masses, averaged over each edge's carriers at 300 K", "program": "The DFT code and BoltzTraP2 26.3.1", "known_error": "We have no test on magnets or on bands as narrow as its holes', whose masses depend strongly on the functional, and whose real carriers often hop as small polarons."}, "notes": ["A carrier's mass is the harmonic mean over directions.", "The distance to the next band is the least at one k-point, among the states within 0.1 eV of the edge.", "A density-of-states mass is that of one band with both spins which would hold as many carriers.", "Spin–orbit coupling on its heavy atoms can change the masses markedly.", "The moments are held in their order, which a real crystal may have lost at 300 K. Another order, even of nearly the same energy, can halve or double a heavy mass.", "Values are capped at 50 mₑ. A heavier mass is only rough, and the interpolation's noise can make it far too light.", "r²SCAN puts europium's filled 4f states too high, so the holes here may be theirs where a real crystal's aren't.", "Coordinates of k are in the reciprocal axes of the conventional cell.", "The remaining notes are on the crystal's structure and ground state.", "r²SCAN can make the volume of a compound of divalent Eu 5% too small.", "r²SCAN puts europium's filled 4f states too high, so the real gap may be much wider than r²SCAN's.", "r²SCAN can choose the wrong magnetic order, or give one to a crystal that really has none."], "caution": "Some of these results are doubtful; see the notes after them.", "values": {"electron_mass_mₑ": 0.57, "electron_masses_by_direction_mₑ": {"in the ab plane": 0.67, "along c": 0.44}, "electron_density_of_states_mass_mₑ": 0.36, "effective_density_of_conduction_states_at_300_K_per_cm3": 5.5e+18, "conduction_bottom_at": "Γ", "distance_to_the_next_conduction_band_of_its_spin_eV": 1.41, "distance_to_the_conduction_bottom_of_the_other_spin_eV": 0.09, "hole_mass_mₑ": "over 50", "hole_masses_by_direction_mₑ": {"in the ab plane": "over 50", "along c": "over 50"}, "hole_density_of_states_mass_mₑ": 32, "effective_density_of_valence_states_at_300_K_per_cm3": 4.5e+21, "valence_top_at": "zone-boundary point k = (0.5, 0, 0.5)", "distance_to_the_next_valence_band_of_its_spin_eV": 0.0, "distance_to_the_valence_top_of_the_other_spin_eV": "over 3"}, "structure": {"cell": {"a": 7.213, "c": 18.465}, "sites": [["Ba", "6c", 0, 0, 0.2046], ["Eu", "3a", 0, 0, 0], ["B", "18f", 0.0407, 0.2147, 0.5806], ["O", "18f", -0.0048, 0.7404, 0.0907], ["O", "18f", 0.0391, 0.2079, 0.4173]], "relaxed_in": "r²SCAN", "starting_structure": "a guess, made by putting other elements into another crystal's structure, and relaxing or resizing it with learned potentials"}, "ground_state": {"method": "r²SCAN", "program": "dft", "energy_above_hull_meV_per_atom": 4, "magnetic_order": "ferromagnetic", "kind_of_order_is_decided_in_this_method": false}, "notes_on_the_results": {"notes": ["Holes, whose edge lies at the zone-boundary point k = (0.5, 0, 0.5): 150 mₑ in the ab plane and 1800 along c, with a harmonic mean of 220. Their density-of-states mass, that of one band with both spins which would hold as many carriers as all their valleys do, is 31.7 mₑ. At the edge's own wavevector, the next band of its spin lies 0.02 eV lower. Among the states within 0.1 eV of the edge, that vertical distance falls to zero. The other spin's edge lies about 5.14 eV lower.", "The gap of these bands, 0.20 eV, is well under HSE06's, 2.19, so their edges may be other states than the real ones, or have other shapes.", "The remaining notes are on the crystal's structure and ground state.", "The magnetic order is undecided, since the lowest states are too close to rank with confidence. The spins lie 7.2 Å or more apart and hardly couple, so they would be paramagnetic at all but the lowest temperatures."]}, "run_times": {"this_property": ["r²SCAN single point with band energies, 6 runs (21 atoms, 150 k-points, spin-polarised): from 7 s (bands at 1 k-point) to 53 s (bands at 320 k-points) on 16 vCPUs, summing to 2.9 min.", "BoltzTraP2, band interpolation and Boltzmann transport (21 atoms, 9 bands, 169 irreducible k-points): 6 s on 4 vCPUs (Intel Xeon).", "Together these used 47 vCPU-minutes."]}}